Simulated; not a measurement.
{"material": "P2₁/c ZnAs₂(010) on F-43m GaN(110)", "family": "junctions of semiconductors and insulators", "design": {"substrate": "GaN F-43m", "film": "ZnAs2", "fit": 1}, "method": "One abrupt interface between two stoichiometric slabs in vacuum, at 0 K, with the film strained to the substrate. Indices are on the axes of each space group's standard setting. Each crystal was relaxed beforehand in r²SCAN+rVV10 in VASP. The learned potential PET-MAD ranked its faces and endings, and with D3 chose the arrangement, and but for magnetic metals and some other magnets set the film's thinning and inner displacements and each slab's far face, which DFT holds as they are. r²SCAN+rVV10 in our DFT code (PAW, 480 eV, dipole correction) relaxed up to 6 Å on each side of the interface, and the same atoms of each slab alone, for up to three pairs of endings. The values are those of the pair with the highest work of separation less the cost of its two cuts, which is the potential's less what the bare slabs gain in DFT. Band edges are those of the unstrained bulk crystals in HSE06, plus any spin–orbit shift from r²SCAN in VASP, lined up by the atoms' potentials in each slab's middle, and followed to the interface along any field there.", "check_against_measurements": {"summary": "The valence offsets were compared with published measurements on 103 pairs, whatever face was measured, and the conduction offsets on 40, many of them derived from measured gaps. They were 0.91 and 0.93 eV off (root mean square). Half of the valence offsets were within 0.38 eV, but 19 missed by over 1 eV, and the worst by 3.9 eV. Sorted afterwards, those with a face that is said to be made neutral by a partly filled plane, or with a warning of a field, did no better than predicting no change, and those with a gap of over 6 eV were about 1.2 eV off. The work and the dipole are unchecked. About a fifth of the library was added after this comparison: most of its magnets, ordered alloys and semimetals, every crystal of over 24 atoms, and those with Pr, Nd or a noble gas.", "properties": {"valence offset": {"bar": "missed, with a mean error in a change of 0.92 eV, against a bar of 0.35 and 1.76 for predicting no change", "least_change_taken_as_resolved": "0.95 eV"}, "conduction offset": {"bar": "missed, with a mean error in a change of 0.70 eV, against a bar of 0.35 and 1.42 for predicting no change", "least_change_taken_as_resolved": "0.95 eV"}}}, "known_limit": "Our DFT code often warns that a k-mesh, which is shifted off Γ, lacks the crystal's symmetry. For 107 bulk crystals with that warning, the HSE06 gaps were within 0.1 eV of VASP's. Its effect on the slabs is untested.", "warnings": ["Nothing tests how far the two crystals would react in time, or whether this interface could be grown. Other faces, endings or oxygen contents can give very different values."], "caution": "Some of these results are doubtful; see the notes after them.", "substrate": {"formula": "GaN", "space_group": "F-43m", "lattice_lengths_A": [4.497, 4.497, 4.497], "face": "(110)", "cells_in_the_ending": 1, "outer_planes_before_relaxing": "GaN, GaN at 1.6 Å", "on_the_relaxed_bare_face": "each element's outermost atom lies at a depth of 0.0 Å for N and 0.2 Å for Ga", "hse06_gap_eV": 3.0, "r2scan_rvv10_gap_without_spin_orbit_coupling_eV": 2.14, "spin_orbit_coupling_included": true, "bare_ionisation_energy_eV": 6.66, "bare_electron_affinity_eV": 3.66}, "film": {"formula": "ZnAs2", "space_group": "P2_1/c", "lattice_lengths_A": [9.262, 7.651, 7.978], "face": "(010)", "cells_in_the_ending": 1, "outer_planes_before_relaxing": "As₂, ZnAs at 0.6 Å, Zn₂As₂ at 1.9 Å, ZnAs at 3.1 Å (the cut goes through a plane of As₄, and leaves it partly filled, with As₂)", "on_the_relaxed_bare_face": "each element's outermost atom lies at a depth of 0.0 Å for As and 0.9 Å for Zn", "note": "The lattice lengths are the unstrained crystal's, and the bare levels the strained film's.", "hse06_gap_eV": 0.88, "r2scan_rvv10_gap_without_spin_orbit_coupling_eV": 0.49, "spin_orbit_coupling_included": true, "bare_ionisation_energy_eV": 5.31, "bare_electron_affinity_eV": 4.43}, "fit": "1 cell of ZnAs₂(010) on 5 of GaN(110), with [001] along [1-11], in 71.5 Å² and 192 atoms; the film is strained by +3.7% and −4.4% in the plane and +0.3% along its normal", "values": {"valence_offset_eV": 1.57, "conduction_offset_eV": -0.56, "work_of_separation_J_per_m2": 0.51, "shortest_distance_across_A": 2.02, "interface_dipole_eV": 0.22, "alignment": "straddling (type I), with the lower conduction edge in ZnAs₂ and the higher valence edge in ZnAs₂"}, "standard_errors": {}, "definitions": {"valence_offset_eV": "The film's valence edge less the substrate's.", "conduction_offset_eV": "The film's conduction edge less the substrate's.", "work_of_separation_J_per_m2": "The energy to part the interface into two relaxed slabs, with the film still strained.", "shortest_distance_across_A": "The shortest distance between an atom of the substrate and one of the film.", "interface_dipole_eV": "How far joining raises the film's levels against the substrate's, from where a common vacuum level puts them."}, "search": ["the learned potential PET-MAD, with D3's dispersion, relaxed 32 placings, and has a work of separation of 0.51 J/m² for this one", "GaN ends, before relaxing and in one cell of its face, in GaN, GaN at 1.6 Å", "ZnAs₂ ends, before relaxing and in one cell of its face, in As₂, ZnAs at 0.6 Å, Zn₂As₂ at 1.9 Å, ZnAs at 3.1 Å (the cut goes through a plane of As₄, and leaves it partly filled, with As₂)"], "other_endings": [], "bonding": "shortest distance across 2.02 Å (As–N, the film's atom first); contacts within 1.17 times their covalent radii and 0.7 Å of both atoms' shortest: As–N 1.4 per nm² at 2.02 Å, As–Ga 2.8 per nm² at 2.62–2.78 Å", "structure": {"cell_A": [[-6.359, 4.497, 0.0], [-3.18, -8.993, 0.0], [0.0, 0.0, 56.0]], "symbols": "Ga N Ga N Ga N Ga N Ga N Ga N Ga N Ga N Ga N Ga N Ga N Ga N Ga N Ga N Ga N Ga N Ga N Ga N Ga N Ga N Ga N Ga N Ga N Ga N Ga N Ga N Ga N Ga N Ga N Ga N Ga N Ga N Ga N Ga N Ga N Ga N Ga N Ga N Ga N Ga N Ga N Ga N Ga N Ga N Ga N Ga N Ga N Ga N Ga N Ga N Ga N Ga N Ga N Ga N Ga N Ga N Ga N Ga N Ga N Ga N As As As Zn As Zn Zn As Zn As As As As As As Zn As Zn Zn As Zn As As As As As As Zn As Zn Zn As Zn As As As As As As Zn As Zn Zn As Zn As As As As As As Zn As Zn Zn As Zn As As As As As As Zn As Zn Zn As Zn As As As", "substrate_atoms": 120, "positions_from_the_learned_potential_A": [[-4.77, -2.03, 6.96], [-3.18, -1.13, 6.73], [-6.36, -4.48, 8.29], [-4.77, -3.38, 8.33], [-4.77, -2.24, 9.94], [-6.36, -1.11, 9.91], [-6.36, -4.5, 11.51], [-4.77, -3.37, 11.51], [-4.77, -2.25, 13.1], [-6.36, -1.12, 13.1], [-3.18, -4.5, 14.69], [-4.77, -3.37, 14.69], [-4.77, -2.25, 16.28], [-3.18, -1.12, 16.28], [-6.36, -4.5, 17.87], [-4.77, -3.37, 17.87], [-4.78, -2.24, 19.44], [-6.36, -1.12, 19.45], [-6.36, -4.52, 21.06], [-4.77, -3.39, 21.01], [-4.76, -2.23, 22.58], [-6.35, -1.14, 22.56], [-6.35, -4.36, 24.22], [-4.73, -3.45, 24.06], [-4.77, 2.47, 6.96], [-6.36, -5.63, 6.73], [-6.36, 0.02, 8.29], [-4.77, 1.12, 8.33], [-4.77, 2.26, 9.94], [-6.36, 3.38, 9.91], [-6.36, 0.0, 11.51], [-4.77, 1.12, 11.51], [-4.77, 2.25, 13.1], [-6.36, 3.37, 13.1], [-3.18, 0.0, 14.69], [-4.77, 1.12, 14.69], [-4.77, 2.25, 16.28], [-6.36, -5.62, 16.28], [-6.36, 0.0, 17.87], [-4.77, 1.12, 17.87], [-4.77, 2.25, 19.46], [-6.36, 3.37, 19.45], [-6.35, 0.03, 21.02], [-4.77, 1.15, 21.07], [-4.8, 2.2, 22.75], [-6.33, 3.4, 22.67], [-6.39, -0.01, 24.19], [-4.82, 1.03, 24.28], [-1.59, -2.03, 6.96], [-6.36, 3.36, 6.73], [-3.18, -4.48, 8.29], [-1.59, -3.38, 8.33], [-1.59, -2.24, 9.94], [-3.18, -1.11, 9.91], [-3.18, -4.5, 11.51], [-1.59, -3.37, 11.51], [-1.59, -2.25, 13.1], [-3.18, -1.12, 13.1], [-6.36, 0.0, 14.69], [-1.59, -3.37, 14.69], [-1.59, -2.25, 16.28], [-6.36, 3.37, 16.28], [-3.18, -4.5, 17.87], [-1.59, -3.37, 17.87], [-1.6, -2.24, 19.44], [-3.19, -1.12, 19.46], [-3.18, -4.49, 20.99], [-1.59, -3.36, 21.04], [-1.57, -2.24, 22.66], [-3.16, -1.13, 22.63], [-3.1, -4.35, 23.93], [-1.55, -3.39, 24.16], [-4.77, -6.53, 6.96], [-3.18, -5.63, 6.73], [-3.18, 0.02, 8.29], [-1.59, 1.12, 8.33], [-4.77, -6.74, 9.94], [-6.36, -5.61, 9.91], [-3.18, 0.0, 11.51], [-4.77, -7.87, 11.51], [-4.77, -6.74, 13.1], [-6.36, -5.62, 13.1], [-0.0, -0.0, 14.69], [-1.59, 1.12, 14.69], [-4.77, -6.74, 16.28], [-3.18, -5.62, 16.28], [-3.18, 0.0, 17.87], [-4.77, -7.87, 17.87], [-4.77, -6.75, 19.46], [-6.36, -5.63, 19.47], [-3.19, 0.01, 21.03], [-4.77, -7.86, 21.07], [-4.81, -6.74, 22.69], [-6.41, -5.62, 22.73], [-3.22, 0.14, 24.09], [-1.64, 1.12, 24.29], [-7.95, -2.03, 6.96], [-6.36, -1.13, 6.73], [-3.18, -8.98, 8.29], [-7.95, -3.38, 8.33], [-7.95, -2.24, 9.94], [-3.18, -5.61, 9.91], [0.0, 0.0, 11.51], [-7.95, -3.37, 11.51], [-7.95, -2.25, 13.1], [-3.18, -5.62, 13.1], [-6.36, -4.5, 14.69], [-7.95, -3.37, 14.69], [-7.95, -2.25, 16.28], [-6.36, -1.12, 16.28], [0.0, 0.0, 17.87], [-7.95, -3.37, 17.87], [-7.94, -2.25, 19.43], [-3.18, -5.64, 19.44], [-0.01, -0.0, 21.01], [-7.95, -3.4, 21.01], [-7.92, -2.21, 22.52], [-3.19, -5.68, 22.58], [-3.24, -8.74, 23.99], [-7.96, -3.28, 24.2], [-0.16, -0.16, 49.27], [-3.12, 1.83, 49.2], [-3.97, -6.92, 48.53], [-7.52, -5.24, 48.34], [-0.9, -1.52, 47.37], [-6.37, 0.86, 46.82], [-3.16, -1.44, 46.8], [-4.07, 0.7, 47.25], [-4.08, -7.0, 46.11], [-7.33, -4.82, 45.88], [-0.15, -0.27, 45.38], [-3.23, 1.96, 45.32], [-4.12, -2.96, 45.24], [-7.17, -0.71, 45.18], [-3.19, -5.19, 44.74], [-6.44, -3.03, 44.48], [-3.24, -1.56, 43.44], [-4.05, 0.74, 43.37], [-0.87, -1.51, 43.39], [-6.42, 0.69, 43.32], [-3.23, -5.26, 42.28], [-6.35, -2.98, 42.02], [-3.97, -2.97, 41.59], [-7.27, -0.72, 41.52], [-6.44, 4.18, 41.41], [-3.38, 1.92, 41.34], [-4.18, -7.05, 40.91], [-7.31, -4.77, 40.65], [-0.93, -1.73, 39.6], [-6.48, 0.47, 39.54], [-3.3, -1.78, 39.56], [-4.11, 0.52, 39.49], [-4.12, -7.02, 38.44], [-7.36, -4.8, 38.18], [-0.2, -0.33, 37.75], [-3.26, 1.93, 37.68], [-4.09, -2.97, 37.57], [-7.14, -0.71, 37.51], [-3.16, -5.22, 37.08], [-6.41, -3.01, 36.81], [-3.24, -1.56, 35.77], [-4.05, 0.74, 35.7], [-0.87, -1.51, 35.72], [-6.42, 0.69, 35.65], [-3.23, -5.26, 34.61], [-6.35, -2.98, 34.34], [-3.97, -2.97, 33.92], [-7.27, -0.72, 33.85], [-6.44, 4.18, 33.73], [-3.38, 1.92, 33.67], [-4.18, -7.05, 33.23], [-7.31, -4.77, 32.97], [-0.93, -1.73, 31.93], [-6.48, 0.47, 31.86], [-3.3, -1.78, 31.89], [-4.11, 0.52, 31.82], [-4.14, -7.03, 30.72], [-7.35, -4.84, 30.55], [-0.16, -0.33, 30.07], [-3.3, 1.93, 29.98], [-4.11, -3.06, 30.02], [-7.15, -0.73, 29.78], [-3.18, -5.24, 29.34], [-6.41, -3.05, 29.19], [-3.29, -1.6, 28.29], [-4.43, 0.48, 28.41], [-0.96, -1.94, 28.49], [-6.66, 0.46, 27.64], [-2.8, -4.76, 26.87], [-6.2, -3.51, 26.78], [-3.99, -2.66, 26.08], [-7.58, -1.86, 25.6]], "relaxed_positions_A": [[-4.77, -2.03, 6.96], [-3.18, -1.13, 6.73], [-6.36, -4.48, 8.29], [-4.77, -3.38, 8.33], [-4.77, -2.24, 9.94], [-6.36, -1.11, 9.91], [-6.36, -4.5, 11.51], [-4.77, -3.37, 11.51], [-4.77, -2.25, 13.1], [-6.36, -1.12, 13.1], [-3.18, -4.5, 14.69], [-4.77, -3.37, 14.69], [-4.77, -2.25, 16.28], [-3.18, -1.12, 16.28], [-6.36, -4.5, 17.87], [-4.77, -3.37, 17.87], [-4.78, -2.25, 19.45], [-6.36, -1.12, 19.44], [-6.36, -4.52, 21.06], [-4.78, -3.39, 21.0], [-4.77, -2.24, 22.59], [-6.35, -1.15, 22.57], [-6.34, -4.38, 24.2], [-4.74, -3.46, 24.05], [-4.77, 2.47, 6.96], [-6.36, -5.63, 6.73], [-6.36, 0.02, 8.29], [-4.77, 1.12, 8.33], [-4.77, 2.26, 9.94], [-6.36, 3.38, 9.91], [-6.36, 0.0, 11.51], [-4.77, 1.12, 11.51], [-4.77, 2.25, 13.1], [-6.36, 3.37, 13.1], [-3.18, 0.0, 14.69], [-4.77, 1.12, 14.69], [-4.77, 2.25, 16.28], [-6.36, -5.62, 16.28], [-6.36, 0.0, 17.87], [-4.77, 1.12, 17.87], [-4.77, 2.25, 19.47], [-6.37, 3.37, 19.45], [-6.36, 0.02, 21.03], [-4.77, 1.14, 21.06], [-4.8, 2.2, 22.75], [-6.33, 3.4, 22.67], [-6.39, -0.01, 24.2], [-4.82, 1.03, 24.28], [-1.59, -2.03, 6.96], [-6.36, 3.36, 6.73], [-3.18, -4.48, 8.29], [-1.59, -3.38, 8.33], [-1.59, -2.24, 9.94], [-3.18, -1.11, 9.91], [-3.18, -4.5, 11.51], [-1.59, -3.37, 11.51], [-1.59, -2.25, 13.1], [-3.18, -1.12, 13.1], [-6.36, 0.0, 14.69], [-1.59, -3.37, 14.69], [-1.59, -2.25, 16.28], [-6.36, 3.37, 16.28], [-3.18, -4.5, 17.87], [-1.59, -3.37, 17.87], [-1.6, -2.25, 19.45], [-3.19, -1.12, 19.46], [-3.18, -4.49, 21.01], [-1.59, -3.36, 21.03], [-1.57, -2.24, 22.67], [-3.17, -1.14, 22.63], [-3.11, -4.35, 23.99], [-1.55, -3.39, 24.16], [-4.77, -6.53, 6.96], [-3.18, -5.63, 6.73], [-3.18, 0.02, 8.29], [-1.59, 1.12, 8.33], [-4.77, -6.74, 9.94], [-6.36, -5.61, 9.91], [-3.18, 0.0, 11.51], [-4.77, -7.87, 11.51], [-4.77, -6.74, 13.1], [-6.36, -5.62, 13.1], [0.0, 0.0, 14.69], [-1.59, 1.12, 14.69], [-4.77, -6.74, 16.28], [-3.18, -5.62, 16.28], [-3.18, 0.0, 17.87], [-4.77, -7.87, 17.87], [-4.77, -6.75, 19.46], [-6.36, -5.63, 19.46], [-3.19, 0.01, 21.04], [-4.78, -7.86, 21.06], [-4.81, -6.74, 22.7], [-6.41, -5.63, 22.72], [-3.22, 0.13, 24.1], [-1.64, 1.11, 24.28], [-7.95, -2.03, 6.96], [-6.36, -1.13, 6.73], [-3.18, -8.98, 8.29], [-7.95, -3.38, 8.33], [-7.95, -2.24, 9.94], [-3.18, -5.61, 9.91], [0.0, 0.0, 11.51], [-7.95, -3.37, 11.51], [-7.95, -2.25, 13.1], [-3.18, -5.62, 13.1], [-6.36, -4.5, 14.69], [-7.95, -3.37, 14.69], [-7.95, -2.25, 16.28], [-6.36, -1.12, 16.28], [0.0, 0.0, 17.87], [-7.95, -3.37, 17.87], [-7.94, -2.25, 19.44], [-3.17, -5.63, 19.44], [-0.01, -0.0, 21.03], [-7.95, -3.4, 21.02], [-7.93, -2.21, 22.54], [-3.19, -5.67, 22.59], [-3.23, -8.75, 24.02], [-7.96, -3.28, 24.22], [-0.16, -0.11, 49.34], [-3.12, 1.89, 49.27], [-3.97, -6.87, 48.61], [-7.52, -5.18, 48.42], [-0.9, -1.46, 47.45], [-6.37, 0.92, 46.89], [-3.16, -1.38, 46.88], [-4.07, 0.75, 47.33], [-4.08, -6.94, 46.19], [-7.33, -4.76, 45.95], [-0.15, -0.22, 45.45], [-3.23, 2.01, 45.39], [-4.12, -2.91, 45.31], [-7.17, -0.65, 45.26], [-3.19, -5.13, 44.81], [-6.44, -2.98, 44.55], [-3.24, -1.51, 43.51], [-4.05, 0.8, 43.45], [-0.87, -1.45, 43.47], [-6.42, 0.74, 43.4], [-3.23, -5.21, 42.36], [-6.35, -2.93, 42.09], [-3.97, -2.91, 41.67], [-7.27, -0.67, 41.6], [-6.44, 4.23, 41.48], [-3.38, 1.98, 41.42], [-4.18, -7.0, 40.98], [-7.3, -4.72, 40.72], [-0.93, -1.68, 39.68], [-6.48, 0.52, 39.61], [-3.3, -1.73, 39.64], [-4.11, 0.57, 39.57], [-4.12, -6.96, 38.52], [-7.36, -4.75, 38.26], [-0.2, -0.27, 37.82], [-3.26, 1.98, 37.76], [-4.09, -2.91, 37.65], [-7.14, -0.66, 37.58], [-3.16, -5.17, 37.15], [-6.41, -2.96, 36.89], [-3.24, -1.51, 35.84], [-4.05, 0.8, 35.77], [-0.87, -1.45, 35.79], [-6.42, 0.74, 35.72], [-3.23, -5.21, 34.68], [-6.35, -2.93, 34.42], [-3.97, -2.91, 33.99], [-7.27, -0.67, 33.92], [-6.44, 4.23, 33.81], [-3.38, 1.98, 33.74], [-4.18, -7.0, 33.31], [-7.3, -4.72, 33.05], [-0.93, -1.68, 32.0], [-6.48, 0.52, 31.94], [-3.3, -1.73, 31.96], [-4.11, 0.57, 31.89], [-4.12, -7.0, 30.8], [-7.31, -4.79, 30.62], [-0.14, -0.3, 30.15], [-3.29, 1.97, 30.06], [-4.08, -3.04, 30.08], [-7.14, -0.69, 29.82], [-3.16, -5.21, 29.38], [-6.38, -3.01, 29.24], [-3.25, -1.58, 28.34], [-4.38, 0.51, 28.47], [-0.91, -1.93, 28.56], [-6.61, 0.48, 27.68], [-2.72, -4.66, 26.91], [-6.19, -3.49, 26.83], [-4.0, -2.6, 26.18], [-7.56, -1.87, 25.62]], "largest_force_eV_per_A": 0.073}, "notes_on_the_results": {"warnings": ["ZnAs₂'s bare levels, and so the dipole, are those of its partly filled plane, and may be far from a real surface's. So may the line-up, where the crystals hardly bond.", "The joined cell has rearranged, moving an atom of As in ZnAs₂ by 1.4 Å, and another search could end elsewhere."]}, "run_times": ["structure search with the learned potential PET-MAD and D3 (192 atoms): 454 s on 16 vCPUs (AMD EPYC).", "r²SCAN+rVV10 potentials and edges of a bulk crystal in our DFT code, 2 runs (2 to 24 atoms): 6 to 14 s each on 16 vCPUs (AMD EPYC).", "HSE06 band edges of a bulk crystal in our DFT code (2 atoms): 4 s on 16 vCPUs (AMD EPYC).", "HSE06 band edges of a bulk crystal in our DFT code (24 atoms): 10 s on 60 vCPUs (AMD EPYC).", "r²SCAN+rVV10 relaxation of a slab in our DFT code, 3 runs (72 to 192 atoms): 72 to 701 s each on 16 vCPUs (Intel Xeon).", "r²SCAN+rVV10 single point of a slab in our DFT code, 3 runs (72 to 192 atoms): 102 to 603 s each on 16 vCPUs (Intel Xeon)."]}